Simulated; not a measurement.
{"series": "Selective deposition: MoF₆ [molybdenum hexafluoride] on a layer of EtOH [ethanol] on each surface", "what_changes": "the surface", "about": "These values are gathered from the members' own records, and the series may have further members that aren't given here. A pair of members is compared in the methods that have both. The methods disagree on it if two put it in opposite orders, each by more than any stated margin, and it's otherwise too close to tell if one is within that margin. Signs are counted likewise. A percentage is null where the mean size is within the margin. Agreement between methods doesn't show that they're right.", "quantities": [{"quantity": "the whole precursor's adsorption energy on the full layer, in eV", "methods_and_checks": ["Plane-wave PAW DFT on slabs in the DFT code. Learned potentials proposed the structures, r²SCAN+rVV10 converged them, and any other method is a single point on those. Energies have no zero-point terms. Each member has the fastest of its searched reactions, by transition-state theory at 250 °C and 10 Pa, so the sort can change along the series. A product can fall back until its by-product leaves, or until a further step uses it up, which is assumed to take a second. An H atom that splits off an arriving molecule on a metal is assumed not to return. The layer is one packing in a small periodic cell, on an ideal slab, and a missing molecule repeats in every cell. A real layer has a range of gaps, and boundaries and dirt, and can spread aside to make room. A co-reactant can also change it, as by hydrolysing a silane's remaining ligands. So these numbers don't say whether a real film grows. No barrier in a layer has been checked against a measurement. Forty cases on layers were searched again, from another seed and with twice the effort. In r²SCAN+rVV10, 76 bound states moved by 0.06 eV on average (5% of the binding), and three were lower by 0.2 to 0.9 eV. 126 reactions' tops moved by 0.15 eV (13% of their mean distance from the gas's level): 12 were lower by 0.2 to 1.3 eV, and 14 higher by 0.2 to 1.0. So the fastest rate at 250 °C moved over a hundredfold on 17 of 75 faces. Both searches share their potentials and their rules for sites, and can miss the same path. These are calculated steps on ideal slabs, and no forecast of whether or where a film grows, even where the methods agree. A rule that we built on such steps called 22 of 50 published cases of selective deposition rightly (44%), where always saying “no selectivity” gets 25."], "members": [{"member": "amorphous Al₂O₃ with 7.2 OH per nm²", "r²SCAN+rVV10": -0.75, "rev-vdW-DF2": -0.33, "optB88-vdW": -0.62, "HSE06-D3(BJ)": -0.45}, {"member": "amorphous SiO₂ with 4.1 OH per nm²", "r²SCAN+rVV10": -0.42, "rev-vdW-DF2": -0.3, "optB88-vdW": -0.5, "HSE06-D3(BJ)": -0.41}, {"member": "bare Mo(110)", "note": "It's held by a transfer of charge, with no bond, and so this depends on its coverage.", "r²SCAN+rVV10": -2.45, "rev-vdW-DF2": -1.98, "optB88-vdW": -2.25}, {"member": "bare TiN(100)", "note": "It binds more strongly beyond a barrier to its entry. It's held by a transfer of charge, with no bond, and so this depends on its coverage.", "r²SCAN+rVV10": -1.58, "rev-vdW-DF2": -1.27, "optB88-vdW": -1.52}, {"member": "bare W(110)", "note": "It binds more strongly beyond a barrier to its entry. It's held by a transfer of charge, with no bond, and so this depends on its coverage.", "r²SCAN+rVV10": -1.91, "rev-vdW-DF2": -1.59, "optB88-vdW": -1.81}], "agreement": {"margin": 0.1, "all methods": {"on_each_member's_sign": {"agree": 5, "disagree": 0}, "on_each_pair's_order": {"agree": 9, "disagree": 0, "too_close_to_tell": 1}}, "rev-vdW-DF2 against r²SCAN+rVV10": {"on_each_member's_sign": {"agree": 5, "disagree": 0}, "on_each_pair's_order": {"agree": 9, "disagree": 0, "too_close_to_tell": 1}, "mean_difference": 0.328, "mean_absolute_difference_as_percent_of_the_mean_size": 23.1, "mean_absolute_difference_in_changes_between_members_as_percent_of_their_mean_size": 15.5}, "optB88-vdW against r²SCAN+rVV10": {"on_each_member's_sign": {"agree": 5, "disagree": 0}, "on_each_pair's_order": {"agree": 10, "disagree": 0}, "mean_difference": 0.082, "mean_absolute_difference_as_percent_of_the_mean_size": 8.0, "mean_absolute_difference_in_changes_between_members_as_percent_of_their_mean_size": 12.1}, "HSE06-D3(BJ) against r²SCAN+rVV10": {"on_each_member's_sign": {"agree": 2, "disagree": 0}, "on_each_pair's_order": {"agree": 0, "disagree": 0, "too_close_to_tell": 1}, "mean_difference": 0.155, "mean_absolute_difference_as_percent_of_the_mean_size": 26.5, "mean_absolute_difference_in_changes_between_members_as_percent_of_their_mean_size": 87.9}}}, {"quantity": "the energy of the fastest reaction's top on the full layer, from the reactants, in eV", "methods_and_checks": ["Plane-wave PAW DFT on slabs in the DFT code. Learned potentials proposed the structures, r²SCAN+rVV10 converged them, and any other method is a single point on those. Energies have no zero-point terms. Each member has the fastest of its searched reactions, by transition-state theory at 250 °C and 10 Pa, so the sort can change along the series. A product can fall back until its by-product leaves, or until a further step uses it up, which is assumed to take a second. An H atom that splits off an arriving molecule on a metal is assumed not to return. The layer is one packing in a small periodic cell, on an ideal slab, and a missing molecule repeats in every cell. A real layer has a range of gaps, and boundaries and dirt, and can spread aside to make room. A co-reactant can also change it, as by hydrolysing a silane's remaining ligands. So these numbers don't say whether a real film grows. No barrier in a layer has been checked against a measurement. Forty cases on layers were searched again, from another seed and with twice the effort. In r²SCAN+rVV10, 76 bound states moved by 0.06 eV on average (5% of the binding), and three were lower by 0.2 to 0.9 eV. 126 reactions' tops moved by 0.15 eV (13% of their mean distance from the gas's level): 12 were lower by 0.2 to 1.3 eV, and 14 higher by 0.2 to 1.0. So the fastest rate at 250 °C moved over a hundredfold on 17 of 75 faces. Both searches share their potentials and their rules for sites, and can miss the same path. These are calculated steps on ideal slabs, and no forecast of whether or where a film grows, even where the methods agree. A rule that we built on such steps called 22 of 50 published cases of selective deposition rightly (44%), where always saying “no selectivity” gets 25."], "members": [{"member": "amorphous Al₂O₃ with 7.2 OH per nm²", "note": "[C₂H₅O]* + MoF₆ → F* + [C₂H₅O]MoF₅, where the inhibitor's group is in square brackets. Its top is a constrained structure, and no saddle.", "r²SCAN+rVV10": -0.51, "rev-vdW-DF2": -0.18, "optB88-vdW": -0.49, "HSE06-D3(BJ)": -0.15}, {"member": "amorphous SiO₂ with 4.1 OH per nm²", "note": "[C₂H₅O]* + MoF₆ → F* + [C₂H₅O]MoF₅, where the inhibitor's group is in square brackets.", "r²SCAN+rVV10": 0.36, "rev-vdW-DF2": 0.6, "optB88-vdW": 0.38, "HSE06-D3(BJ)": 0.61}, {"member": "bare Mo(110)", "note": "MoF₆ → its products* (Mo–F parted). It's taken to have no barrier, which DFT didn't test. Somewhere on its path inhibitors have moved across the face, with no barrier calculated for that."}, {"member": "bare TiN(100)", "note": "MoF₆ → MoF₆*, between the inhibitors. Its top is a constrained structure, and no saddle.", "r²SCAN+rVV10": -0.7, "rev-vdW-DF2": -0.02, "optB88-vdW": -0.36}, {"member": "bare W(110)", "note": "MoF₆ → MoF₅* + F*. Its top is a constrained structure, and no saddle.", "r²SCAN+rVV10": -1.25, "rev-vdW-DF2": -0.56, "optB88-vdW": -0.98}], "agreement": {"margin": 0.1, "all methods": {"on_each_member's_sign": {"agree": 3, "disagree": 0, "too_close_to_tell": 1}, "on_each_pair's_order": {"agree": 5, "disagree": 1}}, "rev-vdW-DF2 against r²SCAN+rVV10": {"on_each_member's_sign": {"agree": 3, "disagree": 0, "too_close_to_tell": 1}, "on_each_pair's_order": {"agree": 5, "disagree": 1}, "mean_difference": 0.485, "mean_absolute_difference_as_percent_of_the_mean_size": 68.8, "mean_absolute_difference_in_changes_between_members_as_percent_of_their_mean_size": 33.9}, "optB88-vdW against r²SCAN+rVV10": {"on_each_member's_sign": {"agree": 4, "disagree": 0}, "on_each_pair's_order": {"agree": 5, "disagree": 1}, "mean_difference": 0.163, "mean_absolute_difference_as_percent_of_the_mean_size": 23.0, "mean_absolute_difference_in_changes_between_members_as_percent_of_their_mean_size": 24.1}, "HSE06-D3(BJ) against r²SCAN+rVV10": {"on_each_member's_sign": {"agree": 2, "disagree": 0}, "on_each_pair's_order": {"agree": 1, "disagree": 0}, "mean_difference": 0.305, "mean_absolute_difference_as_percent_of_the_mean_size": 70.1, "mean_absolute_difference_in_changes_between_members_as_percent_of_their_mean_size": 12.6}}}, {"quantity": "the whole precursor's adsorption energy on the layer with one molecule missing, in eV", "methods_and_checks": ["Plane-wave PAW DFT on slabs in the DFT code. Learned potentials proposed the structures, r²SCAN+rVV10 converged them, and any other method is a single point on those. Energies have no zero-point terms. Each member has the fastest of its searched reactions, by transition-state theory at 250 °C and 10 Pa, so the sort can change along the series. A product can fall back until its by-product leaves, or until a further step uses it up, which is assumed to take a second. An H atom that splits off an arriving molecule on a metal is assumed not to return. The layer is one packing in a small periodic cell, on an ideal slab, and a missing molecule repeats in every cell. A real layer has a range of gaps, and boundaries and dirt, and can spread aside to make room. A co-reactant can also change it, as by hydrolysing a silane's remaining ligands. So these numbers don't say whether a real film grows. No barrier in a layer has been checked against a measurement. Forty cases on layers were searched again, from another seed and with twice the effort. In r²SCAN+rVV10, 76 bound states moved by 0.06 eV on average (5% of the binding), and three were lower by 0.2 to 0.9 eV. 126 reactions' tops moved by 0.15 eV (13% of their mean distance from the gas's level): 12 were lower by 0.2 to 1.3 eV, and 14 higher by 0.2 to 1.0. So the fastest rate at 250 °C moved over a hundredfold on 17 of 75 faces. Both searches share their potentials and their rules for sites, and can miss the same path. These are calculated steps on ideal slabs, and no forecast of whether or where a film grows, even where the methods agree. A rule that we built on such steps called 22 of 50 published cases of selective deposition rightly (44%), where always saying “no selectivity” gets 25."], "members": [{"member": "amorphous Al₂O₃ with 7.2 OH per nm²", "r²SCAN+rVV10": -0.86, "rev-vdW-DF2": -0.71, "optB88-vdW": -0.97, "HSE06-D3(BJ)": -0.6}, {"member": "amorphous SiO₂ with 4.1 OH per nm²", "r²SCAN+rVV10": -0.36, "rev-vdW-DF2": -0.27, "optB88-vdW": -0.44, "HSE06-D3(BJ)": -0.37}, {"member": "bare Mo(110)", "r²SCAN+rVV10": -4.14, "rev-vdW-DF2": -2.99, "optB88-vdW": -3.42}, {"member": "bare TiN(100)", "r²SCAN+rVV10": -4.56, "rev-vdW-DF2": -3.24, "optB88-vdW": -3.74}, {"member": "bare W(110)", "note": "It's held by a transfer of charge, with no bond, and so this depends on its coverage.", "r²SCAN+rVV10": -2.08, "rev-vdW-DF2": -1.59, "optB88-vdW": -1.81}], "agreement": {"margin": 0.1, "all methods": {"on_each_member's_sign": {"agree": 5, "disagree": 0}, "on_each_pair's_order": {"agree": 10, "disagree": 0}}, "rev-vdW-DF2 against r²SCAN+rVV10": {"on_each_member's_sign": {"agree": 5, "disagree": 0}, "on_each_pair's_order": {"agree": 10, "disagree": 0}, "mean_difference": 0.64, "mean_absolute_difference_as_percent_of_the_mean_size": 26.7, "mean_absolute_difference_in_changes_between_members_as_percent_of_their_mean_size": 29.6}, "optB88-vdW against r²SCAN+rVV10": {"on_each_member's_sign": {"agree": 5, "disagree": 0}, "on_each_pair's_order": {"agree": 10, "disagree": 0}, "mean_difference": 0.324, "mean_absolute_difference_as_percent_of_the_mean_size": 16.7, "mean_absolute_difference_in_changes_between_members_as_percent_of_their_mean_size": 22.8}, "HSE06-D3(BJ) against r²SCAN+rVV10": {"on_each_member's_sign": {"agree": 2, "disagree": 0}, "on_each_pair's_order": {"agree": 1, "disagree": 0}, "mean_difference": 0.125, "mean_absolute_difference_as_percent_of_the_mean_size": 22.1, "mean_absolute_difference_in_changes_between_members_as_percent_of_their_mean_size": 54.0}}}, {"quantity": "the energy of the fastest reaction's top on the layer with one molecule missing, from the reactants, in eV", "methods_and_checks": ["Plane-wave PAW DFT on slabs in the DFT code. Learned potentials proposed the structures, r²SCAN+rVV10 converged them, and any other method is a single point on those. Energies have no zero-point terms. Each member has the fastest of its searched reactions, by transition-state theory at 250 °C and 10 Pa, so the sort can change along the series. A product can fall back until its by-product leaves, or until a further step uses it up, which is assumed to take a second. An H atom that splits off an arriving molecule on a metal is assumed not to return. The layer is one packing in a small periodic cell, on an ideal slab, and a missing molecule repeats in every cell. A real layer has a range of gaps, and boundaries and dirt, and can spread aside to make room. A co-reactant can also change it, as by hydrolysing a silane's remaining ligands. So these numbers don't say whether a real film grows. No barrier in a layer has been checked against a measurement. Forty cases on layers were searched again, from another seed and with twice the effort. In r²SCAN+rVV10, 76 bound states moved by 0.06 eV on average (5% of the binding), and three were lower by 0.2 to 0.9 eV. 126 reactions' tops moved by 0.15 eV (13% of their mean distance from the gas's level): 12 were lower by 0.2 to 1.3 eV, and 14 higher by 0.2 to 1.0. So the fastest rate at 250 °C moved over a hundredfold on 17 of 75 faces. Both searches share their potentials and their rules for sites, and can miss the same path. These are calculated steps on ideal slabs, and no forecast of whether or where a film grows, even where the methods agree. A rule that we built on such steps called 22 of 50 published cases of selective deposition rightly (44%), where always saying “no selectivity” gets 25."], "members": [{"member": "amorphous Al₂O₃ with 7.2 OH per nm²", "note": "[C₂H₅O]* + MoF₆ → F* + [C₂H₅O]MoF₅, where the inhibitor's group is in square brackets. Its top is a constrained structure, and no saddle.", "r²SCAN+rVV10": -0.57, "rev-vdW-DF2": -0.28, "optB88-vdW": -0.58, "HSE06-D3(BJ)": -0.27}, {"member": "amorphous SiO₂ with 4.1 OH per nm²", "note": "O–H* + MoF₆ → O–MoF₅* + HF.", "r²SCAN+rVV10": 0.18, "rev-vdW-DF2": 0.43, "optB88-vdW": 0.31, "HSE06-D3(BJ)": 0.35}, {"member": "bare Mo(110)", "note": "MoF₆ → its products* (Mo–F parted). It's taken to have no barrier, which DFT didn't test."}, {"member": "bare TiN(100)", "note": "No further reaction was searched, since in the learned potential the precursor reacts freely with the face itself. The products of scission of its Mo–F bond didn't keep their bonds as DFT relaxed them."}, {"member": "bare W(110)", "note": "[C₂H₅O]* + MoF₆ → F* + [C₂H₅O]MoF₅*, where the inhibitor's group is in square brackets. Its top is a constrained structure, and no saddle. Somewhere on its path other bonds changed too, or an inhibitor was pushed up.", "r²SCAN+rVV10": -1.32, "rev-vdW-DF2": -0.43, "optB88-vdW": -0.75}], "agreement": {"margin": 0.1, "all methods": {"on_each_member's_sign": {"agree": 3, "disagree": 0}, "on_each_pair's_order": {"agree": 3, "disagree": 0}}, "rev-vdW-DF2 against r²SCAN+rVV10": {"on_each_member's_sign": {"agree": 3, "disagree": 0}, "on_each_pair's_order": {"agree": 3, "disagree": 0}, "mean_difference": 0.477, "mean_absolute_difference_as_percent_of_the_mean_size": 69.1, "mean_absolute_difference_in_changes_between_members_as_percent_of_their_mean_size": 42.7}, "optB88-vdW against r²SCAN+rVV10": {"on_each_member's_sign": {"agree": 3, "disagree": 0}, "on_each_pair's_order": {"agree": 3, "disagree": 0}, "mean_difference": 0.23, "mean_absolute_difference_as_percent_of_the_mean_size": 34.3, "mean_absolute_difference_in_changes_between_members_as_percent_of_their_mean_size": 38.7}, "HSE06-D3(BJ) against r²SCAN+rVV10": {"on_each_member's_sign": {"agree": 2, "disagree": 0}, "on_each_pair's_order": {"agree": 1, "disagree": 0}, "mean_difference": 0.235, "mean_absolute_difference_as_percent_of_the_mean_size": 62.7, "mean_absolute_difference_in_changes_between_members_as_percent_of_their_mean_size": 17.3}}}]}